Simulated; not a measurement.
{"series": "Adsorption of the radicals CH3, NH2, OH and F on AlN(10-10), with one OH on each top Al and one H on each top N", "what_changes": "the element", "about": "These values are gathered from the members' own records, and the series may have further members that aren't given here. A pair of members is compared in the methods that have both. The methods disagree on it if two put it in opposite orders, each by more than any stated margin, and it's otherwise too close to tell if one is within that margin. Signs are counted likewise. A percentage is null where the mean size is within the margin. Agreement between methods doesn't show that they're right.", "quantities": [{"quantity": "adsorption energy, in eV", "methods_and_checks": ["Plane-wave PAW DFT, with one adsorbate in a periodic slab's cell. A learned potential proposed the poses, r²SCAN+rVV10 relaxed the best, and the other functionals took its lowest structure, which they relaxed again on metals and left as it was elsewhere, so another form may be lower in them. Each value is for the lowest structure found in which the adsorbate stays whole, counted from the clean slab and the free adsorbate, and is negative for binding. A member that reacted in every start, or in effect in its lowest structure, is missing. Reactions weren't searched for and no barrier was calculated, so a member with no remark on a lower product may be only metastable too. Members can also differ in their cell, as each one's coverage shows, and unlike surfaces in their slab's thickness and in how fully they're ended."], "members": [{"member": "NH2", "note": "1.1 per nm²; hydrogen-bonded; counted from a metastable form of the clean slab; its class is unchecked against measurements", "r²SCAN+rVV10": -0.42, "rev-vdW-DF2": -0.36, "RPBE-D3": -0.36, "HSE06-D3": -0.39, "ωB97M-V": -0.39}, {"member": "OH", "note": "1.1 per nm²; O bonded to the surface's Al at 1.80 Å, hydrogen-bonded, with 1 Al–N bond of the slab opened; counted from a metastable form of the clean slab; the search also met a lower product of a reaction, at -1.06 eV in r²SCAN+rVV10; its class is unchecked against measurements", "r²SCAN+rVV10": -0.68, "rev-vdW-DF2": -0.75, "RPBE-D3": -0.35, "HSE06-D3": -0.35, "ωB97M-V": -0.41}, {"member": "F", "note": "1.1 per nm²; F bonded to the surface's Al at 1.75 Å, hydrogen-bonded, with 1 Al–N bond of the slab opened; counted from a metastable form of the clean slab; its class is unchecked against measurements", "r²SCAN+rVV10": -2.2, "rev-vdW-DF2": -2.28, "RPBE-D3": -1.81, "HSE06-D3": -1.75, "ωB97M-V": -1.83}], "agreement": {"margin": 0.05, "all methods": {"on_each_member's_sign": {"agree": 3, "disagree": 0}, "on_each_pair's_order": {"agree": 2, "disagree": 0, "too_close_to_tell": 1}}, "rev-vdW-DF2 against r²SCAN+rVV10": {"on_each_member's_sign": {"agree": 3, "disagree": 0}, "on_each_pair's_order": {"agree": 3, "disagree": 0}, "mean_difference": -0.03, "mean_absolute_difference_as_percent_of_the_mean_size": 6.4, "mean_absolute_difference_in_changes_between_members_as_percent_of_their_mean_size": 7.9}, "RPBE-D3 against r²SCAN+rVV10": {"on_each_member's_sign": {"agree": 3, "disagree": 0}, "on_each_pair's_order": {"agree": 2, "disagree": 0, "too_close_to_tell": 1}, "mean_difference": 0.26, "mean_absolute_difference_as_percent_of_the_mean_size": 23.6, "mean_absolute_difference_in_changes_between_members_as_percent_of_their_mean_size": 18.5}, "HSE06-D3 against r²SCAN+rVV10": {"on_each_member's_sign": {"agree": 3, "disagree": 0}, "on_each_pair's_order": {"agree": 2, "disagree": 0, "too_close_to_tell": 1}, "mean_difference": 0.27, "mean_absolute_difference_as_percent_of_the_mean_size": 24.5, "mean_absolute_difference_in_changes_between_members_as_percent_of_their_mean_size": 23.6}, "ωB97M-V against r²SCAN+rVV10": {"on_each_member's_sign": {"agree": 3, "disagree": 0}, "on_each_pair's_order": {"agree": 2, "disagree": 0, "too_close_to_tell": 1}, "mean_difference": 0.223, "mean_absolute_difference_as_percent_of_the_mean_size": 20.3, "mean_absolute_difference_in_changes_between_members_as_percent_of_their_mean_size": 19.1}}}]}